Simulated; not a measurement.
{"material": "R-3c Ga₂O₃(0001) on P-3m1 MgBr₂(0001)", "family": "junctions of semiconductors and insulators", "design": {"substrate": "MgBr2", "film": "Ga2O3 R-3c", "fit": 1}, "method": "One abrupt interface between two stoichiometric slabs in vacuum, at 0 K, with the film strained to the substrate. Indices are on the axes of each space group's standard setting. Each crystal was relaxed beforehand in r²SCAN+rVV10 in VASP. The learned potential PET-MAD ranked its faces and endings, and with D3 chose the arrangement, and but for magnetic metals and some other magnets set the film's thinning and inner displacements and each slab's far face, which DFT holds as they are. r²SCAN+rVV10 in our DFT code (PAW, 480 eV, dipole correction) relaxed up to 6 Å on each side of the interface, and the same atoms of each slab alone, for up to three pairs of endings. The values are those of the pair with the highest work of separation less the cost of its two cuts, which is the potential's less what the bare slabs gain in DFT. Band edges are those of the unstrained bulk crystals in HSE06, plus any spin–orbit shift from r²SCAN in VASP, lined up by the atoms' potentials in each slab's middle, and followed to the interface along any field there.", "check_against_measurements": {"summary": "The valence offsets were compared with published measurements on 103 pairs, whatever face was measured, and the conduction offsets on 40, many of them derived from measured gaps. They were 0.91 and 0.93 eV off (root mean square). Half of the valence offsets were within 0.38 eV, but 19 missed by over 1 eV, and the worst by 3.9 eV. Sorted afterwards, those with a face that is said to be made neutral by a partly filled plane, or with a warning of a field, did no better than predicting no change, and those with a gap of over 6 eV were about 1.2 eV off. The work and the dipole are unchecked. About a fifth of the library was added after this comparison: most of its magnets, ordered alloys and semimetals, every crystal of over 24 atoms, and those with Pr, Nd or a noble gas.", "properties": {"valence offset": {"bar": "missed, with a mean error in a change of 0.92 eV, against a bar of 0.35 and 1.76 for predicting no change", "least_change_taken_as_resolved": "0.95 eV"}, "conduction offset": {"bar": "missed, with a mean error in a change of 0.70 eV, against a bar of 0.35 and 1.42 for predicting no change", "least_change_taken_as_resolved": "0.95 eV"}}}, "known_limit": "Our DFT code often warns that a k-mesh, which is shifted off Γ, lacks the crystal's symmetry. For 107 bulk crystals with that warning, the HSE06 gaps were within 0.1 eV of VASP's. Its effect on the slabs is untested.", "warnings": ["Nothing tests how far the two crystals would react in time, or whether this interface could be grown. Other faces, endings or oxygen contents can give very different values."], "substrate": {"formula": "MgBr2", "space_group": "P-3m1", "lattice_lengths_A": [3.824, 3.824, 6.25], "face": "(0001)", "cells_in_the_ending": 1, "outer_planes_before_relaxing": "Br, Mg at 1.5 Å, Br at 3.0 Å", "on_the_relaxed_bare_face": "each element's outermost atom lies at a depth of 0.0 Å for Br and 1.5 Å for Mg", "hse06_gap_eV": 5.46, "r2scan_rvv10_gap_without_spin_orbit_coupling_eV": 5.14, "spin_orbit_coupling_included": true, "bare_ionisation_energy_eV": 7.86, "bare_electron_affinity_eV": 2.4}, "film": {"formula": "Ga2O3", "space_group": "R-3c", "lattice_lengths_A": [4.985, 4.985, 13.421], "face": "(0001)", "cells_in_the_ending": 1, "outer_planes_before_relaxing": "Ga, O₃ at 0.8 Å, Ga at 1.6 Å, Ga at 2.2 Å", "on_the_relaxed_bare_face": "each element's outermost atom lies at a depth of 0.0 Å for Ga and 0.1 Å for O", "note": "The lattice lengths are the unstrained crystal's, and the bare levels the strained film's.", "hse06_gap_eV": 4.63, "r2scan_rvv10_gap_without_spin_orbit_coupling_eV": 3.53, "spin_orbit_coupling_included": true, "bare_ionisation_energy_eV": 8.1, "bare_electron_affinity_eV": 3.46}, "fit": "4 cells of Ga₂O₃(0001) on 7 of MgBr₂(0001), with [1-210] along [5-4-10], in 88.6 Å² and 223 atoms; the film is strained by +1.5% and +1.5% in the plane and −0.9% along its normal", "values": {"valence_offset_eV": 0.2, "conduction_offset_eV": -0.63, "work_of_separation_J_per_m2": 0.3, "shortest_distance_across_A": 2.9, "interface_dipole_eV": 0.44, "alignment": "straddling (type I), with the lower conduction edge in Ga₂O₃ and the higher valence edge in Ga₂O₃"}, "standard_errors": {}, "definitions": {"valence_offset_eV": "The film's valence edge less the substrate's.", "conduction_offset_eV": "The film's conduction edge less the substrate's.", "work_of_separation_J_per_m2": "The energy to part the interface into two relaxed slabs, with the film still strained.", "shortest_distance_across_A": "The shortest distance between an atom of the substrate and one of the film.", "interface_dipole_eV": "How far joining raises the film's levels against the substrate's, from where a common vacuum level puts them."}, "search": ["the learned potential PET-MAD, with D3's dispersion, relaxed 32 placings, and has a work of separation of 0.28 J/m² for this one", "MgBr₂ ends, before relaxing and in one cell of its face, in Br, Mg at 1.5 Å, Br at 3.0 Å", "Ga₂O₃ ends, before relaxing and in one cell of its face, in Ga, O₃ at 0.8 Å, Ga at 1.6 Å, Ga at 2.2 Å"], "other_endings": [], "bonding": "shortest distance across 2.90 Å (Ga–Br, the film's atom first); contacts within 1.17 times their covalent radii and 0.7 Å of both atoms' shortest: none", "structure": {"cell_A": [[-1.912, 9.934, 0.0], [-7.647, -6.623, 0.0], [0.0, 0.0, 48.0]], "symbols": "Br Mg Br Br Mg Br Br Mg Br Br Mg Br Br Mg Br Br Mg Br Br Mg Br Br Mg Br Br Mg Br Br Mg Br Br Mg Br Br Mg Br Br Mg Br Br Mg Br Br Mg Br Br Mg Br Br Mg Br Br Mg Br Br Mg Br Br Mg Br Br Mg Br Ga O O O Ga Ga O O O Ga Ga O O O Ga Ga O O O Ga Ga O O O Ga Ga O O O Ga Ga O O O Ga Ga O O O Ga Ga O O O Ga Ga O O O Ga Ga O O O Ga Ga O O O Ga Ga O O O Ga Ga O O O Ga Ga O O O Ga Ga O O O Ga Ga O O O Ga Ga O O O Ga Ga O O O Ga Ga O O O Ga Ga O O O Ga Ga O O O Ga Ga O O O Ga Ga O O O Ga Ga O O O Ga Ga O O O Ga Ga O O O Ga Ga O O O Ga Ga O O O Ga Ga O O O Ga Ga O O O Ga Ga O O O Ga", "substrate_atoms": 63, "positions_from_the_learned_potential_A": [[-3.82, -2.21, 6.87], [-5.74, -3.31, 8.38], [-5.73, -1.1, 9.87], [-3.82, -2.21, 13.13], [-5.74, -3.31, 14.63], [-5.74, -1.1, 16.13], [-3.82, -2.23, 19.41], [-5.75, -3.35, 20.87], [-5.77, -1.13, 22.36], [-5.73, 1.1, 6.87], [-7.65, 0.0, 8.38], [-7.64, 2.21, 9.87], [-5.74, 1.1, 13.13], [-7.65, -0.0, 14.63], [-7.65, 2.21, 16.13], [-5.74, 1.08, 19.37], [-7.67, -0.03, 20.85], [-7.65, 2.18, 22.36], [-1.91, 1.1, 6.87], [-3.82, 0.0, 8.38], [-3.82, 2.21, 9.87], [-1.91, 1.1, 13.13], [-3.82, -0.0, 14.63], [-3.82, 2.21, 16.13], [-1.91, 1.04, 19.41], [-3.86, -0.02, 20.89], [-3.81, 2.19, 22.36], [-3.82, 4.42, 6.87], [-5.74, 3.31, 8.38], [-5.73, 5.52, 9.87], [-3.82, 4.42, 13.13], [-5.74, 3.31, 14.63], [-5.74, 5.52, 16.13], [-3.83, 4.37, 19.36], [-5.75, 3.29, 20.87], [-5.75, 5.49, 22.37], [-7.65, 4.42, 6.87], [-7.65, -6.62, 8.38], [-7.64, -4.41, 9.87], [-7.65, 4.42, 13.13], [0.0, 0.0, 14.63], [-7.65, -4.42, 16.13], [-7.64, 4.38, 19.35], [-9.52, 3.29, 20.88], [-7.64, -4.45, 22.37], [-7.65, -2.21, 6.87], [-1.91, 3.31, 8.38], [-1.91, 5.52, 9.87], [-7.65, -2.21, 13.13], [-1.91, 3.31, 14.63], [-1.91, 5.52, 16.13], [-7.65, -2.24, 19.35], [-1.9, 3.29, 20.86], [-1.91, 5.48, 22.36], [-1.91, 7.73, 6.87], [-3.82, 6.63, 8.38], [-1.91, -1.1, 9.87], [-1.91, 7.73, 13.13], [-3.82, 6.62, 14.63], [-1.91, -1.1, 16.13], [-1.94, 7.71, 19.38], [-3.82, 6.55, 20.86], [-1.91, -1.18, 22.42], [-3.76, 8.25, 41.13], [-3.48, 6.5, 41.02], [-3.51, -1.04, 41.02], [-1.42, 4.4, 41.02], [-1.85, 6.05, 40.17], [-4.72, 5.49, 39.8], [-3.03, 5.02, 38.82], [-2.14, 7.58, 38.81], [-8.02, -1.09, 38.82], [-3.76, 8.25, 37.97], [-1.85, 6.05, 37.4], [-2.6, 9.26, 36.59], [-3.47, 6.75, 36.58], [-3.3, -1.18, 36.59], [-4.72, 5.49, 35.78], [-3.76, 8.25, 35.17], [-2.05, 7.8, 34.37], [-5.0, 7.0, 34.37], [-3.27, 4.99, 34.37], [-1.85, 6.04, 33.56], [-4.72, 5.49, 32.96], [-8.34, 0.43, 32.15], [-1.56, 4.54, 32.15], [-3.3, 6.55, 32.15], [-3.76, 8.25, 31.35], [-1.85, 6.04, 30.74], [-4.92, 7.24, 29.95], [-2.14, -0.18, 29.95], [-2.31, 7.76, 29.94], [-4.71, 5.49, 29.12], [-3.76, 8.25, 28.55], [-3.53, 6.51, 27.71], [-3.47, -1.01, 27.73], [-1.41, 4.35, 27.7], [-1.85, 6.05, 26.71], [-4.72, 5.5, 26.36], [-3.09, 5.04, 25.49], [-2.1, 7.62, 25.48], [-8.01, -1.15, 25.49], [-3.76, 8.27, 25.28], [-6.63, -0.03, 41.13], [-6.35, -1.78, 41.02], [-8.29, 0.62, 41.02], [-6.2, 6.06, 41.02], [-4.72, -2.23, 40.17], [-7.58, -2.78, 39.8], [-5.9, -3.25, 38.82], [-5.01, -0.7, 38.81], [-3.24, -2.75, 38.82], [-6.63, -0.03, 37.97], [-4.72, -2.23, 37.4], [-5.47, 0.98, 36.59], [-6.34, -1.53, 36.58], [-8.08, 0.48, 36.59], [-7.58, -2.79, 35.78], [-6.63, -0.03, 35.17], [-4.92, -0.48, 34.37], [-7.87, -1.28, 34.37], [-6.13, -3.29, 34.37], [-4.72, -2.23, 33.56], [-7.58, -2.79, 32.96], [-3.56, -1.23, 32.15], [-4.43, -3.74, 32.15], [-6.16, -1.73, 32.15], [-6.63, -0.03, 31.35], [-4.72, -2.23, 30.74], [-7.78, -1.04, 29.94], [-6.93, 1.48, 29.95], [-5.18, -0.52, 29.95], [-7.58, -2.78, 29.12], [-6.63, -0.03, 28.56], [-6.4, -1.76, 27.7], [-8.25, 0.64, 27.7], [-6.19, 6.01, 27.7], [-4.71, -2.23, 26.72], [-7.58, -2.79, 26.35], [-5.95, -3.23, 25.48], [-4.95, -0.66, 25.52], [-3.23, -2.79, 25.49], [-6.62, -0.03, 25.41], [-7.58, 4.94, 41.13], [-7.31, 3.18, 41.02], [-7.33, -4.35, 41.02], [-5.24, 1.09, 41.02], [-5.67, 2.74, 40.17], [-8.54, 2.18, 39.8], [-6.85, 1.71, 38.82], [-5.96, 4.27, 38.81], [-4.2, 2.22, 38.82], [-7.58, 4.94, 37.97], [-5.67, 2.73, 37.4], [-6.42, 5.94, 36.59], [-7.29, 3.43, 36.58], [-7.12, -4.49, 36.59], [-8.54, 2.18, 35.78], [-7.58, 4.94, 35.17], [-5.87, 4.49, 34.37], [-8.83, 3.69, 34.37], [-7.09, 1.68, 34.37], [-5.67, 2.73, 33.56], [-8.54, 2.18, 32.96], [-4.51, 3.74, 32.15], [-5.38, 1.23, 32.15], [-7.12, 3.23, 32.15], [-7.58, 4.94, 31.35], [-5.67, 2.73, 30.74], [-8.74, 3.94, 29.95], [-5.97, -3.49, 29.94], [-6.13, 4.45, 29.94], [-8.54, 2.19, 29.12], [-7.58, 4.94, 28.56], [-7.36, 3.21, 27.71], [-7.29, -4.33, 27.7], [-5.24, 1.04, 27.73], [-5.67, 2.73, 26.75], [-8.55, 2.18, 26.35], [-6.9, 1.72, 25.52], [-5.92, 4.3, 25.51], [-4.19, 2.17, 25.55], [-7.58, 4.94, 25.41], [-2.81, 3.29, 41.13], [-2.53, 1.53, 41.02], [-4.47, 3.93, 41.02], [-2.38, 9.37, 41.02], [-0.89, 1.08, 40.17], [-3.76, 0.53, 39.8], [-2.07, 0.06, 38.82], [-1.18, 2.61, 38.81], [-7.06, -6.06, 38.82], [-2.8, 3.29, 37.97], [-0.89, 1.08, 37.4], [-1.64, 4.29, 36.59], [-2.51, 1.78, 36.58], [-4.25, 3.79, 36.59], [-3.76, 0.53, 35.78], [-2.8, 3.28, 35.17], [-1.09, 2.83, 34.37], [-4.05, 2.03, 34.37], [-2.31, 0.02, 34.37], [-0.89, 1.08, 33.56], [-3.76, 0.53, 32.96], [-7.38, -4.54, 32.15], [-0.6, -0.43, 32.15], [-2.34, 1.58, 32.15], [-2.8, 3.28, 31.35], [-0.89, 1.08, 30.74], [-3.96, 2.28, 29.95], [-3.1, 4.79, 29.95], [-1.34, 2.79, 29.94], [-3.76, 0.52, 29.14], [-2.8, 3.29, 28.56], [-2.57, 1.55, 27.72], [-4.42, 3.96, 27.72], [-2.36, 9.32, 27.71], [-0.89, 1.07, 26.73], [-3.75, 0.52, 26.39], [-2.12, 0.09, 25.52], [-1.14, 2.65, 25.5], [-8.97, 3.82, 25.48], [-2.81, 3.28, 25.43]], "relaxed_positions_A": [[-3.82, -2.21, 6.87], [-5.74, -3.31, 8.38], [-5.73, -1.1, 9.87], [-3.82, -2.21, 13.13], [-5.74, -3.31, 14.63], [-5.74, -1.1, 16.13], [-3.82, -2.23, 19.42], [-5.75, -3.35, 20.89], [-5.77, -1.12, 22.39], [-5.73, 1.1, 6.87], [-7.65, 0.0, 8.38], [-7.64, 2.21, 9.87], [-5.74, 1.1, 13.13], [-7.65, 0.0, 14.63], [-7.65, 2.21, 16.13], [-5.74, 1.08, 19.39], [-7.67, -0.03, 20.87], [-7.65, 2.18, 22.38], [-1.91, 1.1, 6.87], [-3.82, 0.0, 8.38], [-3.82, 2.21, 9.87], [-1.91, 1.1, 13.13], [-3.82, 0.0, 14.63], [-3.82, 2.21, 16.13], [-1.91, 1.04, 19.42], [-3.86, -0.02, 20.91], [-3.81, 2.19, 22.38], [-3.82, 4.42, 6.87], [-5.74, 3.31, 8.38], [-5.73, 5.52, 9.87], [-3.82, 4.42, 13.13], [-5.74, 3.31, 14.63], [-5.74, 5.52, 16.13], [-3.83, 4.37, 19.37], [-5.75, 3.29, 20.89], [-5.75, 5.48, 22.38], [-7.65, 4.42, 6.87], [-7.65, -6.62, 8.38], [-7.64, -4.41, 9.87], [-7.65, 4.42, 13.13], [0.0, 0.0, 14.63], [-7.65, -4.42, 16.13], [-7.64, 4.39, 19.36], [-9.52, 3.29, 20.9], [-7.64, -4.45, 22.38], [-7.65, -2.21, 6.87], [-1.91, 3.31, 8.38], [-1.91, 5.52, 9.87], [-7.65, -2.21, 13.13], [-1.91, 3.31, 14.63], [-1.91, 5.52, 16.13], [-7.64, -2.24, 19.36], [-1.9, 3.29, 20.87], [-1.91, 5.48, 22.37], [-1.91, 7.73, 6.87], [-3.82, 6.63, 8.38], [-1.91, -1.1, 9.87], [-1.91, 7.73, 13.13], [-3.82, 6.62, 14.63], [-1.91, -1.1, 16.13], [-1.94, 7.71, 19.39], [-3.82, 6.55, 20.89], [-1.91, -1.18, 22.43], [-3.76, 8.25, 41.12], [-3.48, 6.5, 41.01], [-3.51, -1.04, 41.01], [-1.42, 4.41, 41.01], [-1.85, 6.05, 40.16], [-4.71, 5.5, 39.79], [-3.03, 5.03, 38.81], [-2.14, 7.58, 38.8], [-8.02, -1.09, 38.81], [-3.76, 8.25, 37.96], [-1.85, 6.05, 37.39], [-2.6, 9.26, 36.58], [-3.47, 6.75, 36.58], [-3.3, -1.18, 36.58], [-4.71, 5.49, 35.77], [-3.76, 8.25, 35.17], [-2.05, 7.8, 34.36], [-5.0, 7.0, 34.36], [-3.27, 4.99, 34.36], [-1.85, 6.05, 33.55], [-4.71, 5.49, 32.95], [-8.34, 0.43, 32.14], [-1.56, 4.54, 32.14], [-3.3, 6.55, 32.14], [-3.76, 8.25, 31.34], [-1.85, 6.05, 30.73], [-4.92, 7.24, 29.93], [-2.14, -0.18, 29.94], [-2.31, 7.76, 29.93], [-4.71, 5.49, 29.12], [-3.76, 8.25, 28.54], [-3.53, 6.51, 27.7], [-3.47, -1.01, 27.72], [-1.42, 4.35, 27.69], [-1.85, 6.05, 26.71], [-4.72, 5.5, 26.35], [-3.09, 5.04, 25.49], [-2.1, 7.62, 25.48], [-8.01, -1.15, 25.49], [-3.76, 8.27, 25.29], [-6.63, -0.02, 41.12], [-6.35, -1.78, 41.01], [-8.29, 0.62, 41.01], [-6.2, 6.06, 41.01], [-4.71, -2.23, 40.16], [-7.58, -2.78, 39.79], [-5.9, -3.25, 38.81], [-5.01, -0.7, 38.8], [-3.24, -2.75, 38.81], [-6.63, -0.02, 37.96], [-4.71, -2.23, 37.39], [-5.47, 0.98, 36.58], [-6.34, -1.53, 36.58], [-8.08, 0.48, 36.58], [-7.58, -2.78, 35.77], [-6.63, -0.03, 35.17], [-4.92, -0.48, 34.36], [-7.87, -1.28, 34.36], [-6.13, -3.29, 34.36], [-4.71, -2.23, 33.55], [-7.58, -2.78, 32.95], [-3.56, -1.23, 32.14], [-4.43, -3.74, 32.14], [-6.16, -1.73, 32.14], [-6.63, -0.03, 31.34], [-4.71, -2.23, 30.73], [-7.78, -1.04, 29.93], [-6.93, 1.48, 29.94], [-5.18, -0.52, 29.94], [-7.58, -2.78, 29.11], [-6.63, -0.03, 28.56], [-6.4, -1.76, 27.7], [-8.25, 0.64, 27.7], [-6.2, 6.01, 27.69], [-4.71, -2.23, 26.72], [-7.58, -2.78, 26.35], [-5.95, -3.23, 25.48], [-4.95, -0.66, 25.52], [-3.23, -2.79, 25.49], [-6.62, -0.03, 25.43], [-7.58, 4.94, 41.12], [-7.31, 3.18, 41.01], [-7.33, -4.35, 41.01], [-5.24, 1.09, 41.01], [-5.67, 2.74, 40.16], [-8.54, 2.18, 39.79], [-6.85, 1.71, 38.81], [-5.96, 4.27, 38.8], [-4.19, 2.22, 38.81], [-7.58, 4.94, 37.96], [-5.67, 2.74, 37.39], [-6.42, 5.95, 36.58], [-7.29, 3.44, 36.58], [-7.12, -4.49, 36.58], [-8.54, 2.18, 35.77], [-7.58, 4.94, 35.17], [-5.87, 4.49, 34.36], [-8.83, 3.69, 34.36], [-7.09, 1.68, 34.36], [-5.67, 2.73, 33.55], [-8.54, 2.18, 32.95], [-4.51, 3.74, 32.14], [-5.38, 1.23, 32.14], [-7.12, 3.24, 32.14], [-7.58, 4.94, 31.34], [-5.67, 2.73, 30.73], [-8.74, 3.93, 29.94], [-5.97, -3.48, 29.93], [-6.13, 4.45, 29.93], [-8.54, 2.19, 29.12], [-7.58, 4.94, 28.56], [-7.36, 3.21, 27.71], [-7.28, -4.32, 27.69], [-5.24, 1.04, 27.72], [-5.67, 2.73, 26.74], [-8.54, 2.18, 26.35], [-6.9, 1.73, 25.52], [-5.92, 4.3, 25.51], [-4.19, 2.16, 25.54], [-7.58, 4.94, 25.43], [-2.8, 3.29, 41.12], [-2.53, 1.53, 41.01], [-4.47, 3.93, 41.01], [-2.38, 9.37, 41.01], [-0.89, 1.08, 40.16], [-3.76, 0.53, 39.79], [-2.07, 0.06, 38.81], [-1.18, 2.61, 38.8], [-7.06, -6.06, 38.81], [-2.8, 3.29, 37.96], [-0.89, 1.08, 37.39], [-1.64, 4.29, 36.58], [-2.51, 1.78, 36.58], [-4.25, 3.79, 36.58], [-3.76, 0.53, 35.77], [-2.8, 3.29, 35.17], [-1.09, 2.83, 34.36], [-4.05, 2.03, 34.36], [-2.31, 0.02, 34.36], [-0.89, 1.08, 33.55], [-3.76, 0.53, 32.95], [-7.38, -4.54, 32.14], [-0.6, -0.43, 32.14], [-2.34, 1.58, 32.14], [-2.8, 3.29, 31.34], [-0.89, 1.08, 30.73], [-3.96, 2.27, 29.94], [-3.1, 4.79, 29.94], [-1.34, 2.79, 29.93], [-3.76, 0.52, 29.13], [-2.8, 3.29, 28.56], [-2.57, 1.55, 27.72], [-4.42, 3.96, 27.71], [-2.36, 9.32, 27.71], [-0.89, 1.07, 26.72], [-3.75, 0.52, 26.39], [-2.12, 0.09, 25.52], [-1.15, 2.65, 25.5], [-8.97, 3.82, 25.49], [-2.81, 3.28, 25.45]], "largest_force_eV_per_A": 0.042}, "run_times": ["structure search with the learned potential PET-MAD and D3 (223 atoms): 487 s on 16 vCPUs (AMD EPYC).", "r²SCAN+rVV10 potentials and edges of a bulk crystal in our DFT code, 2 runs (3 to 10 atoms): 4 to 5 s each on 16 vCPUs (AMD EPYC).", "HSE06 band edges of a bulk crystal in our DFT code, 2 runs (3 to 10 atoms): 5 to 7 s each on 16 vCPUs (AMD EPYC).", "r²SCAN+rVV10 relaxation of a slab in our DFT code, 3 runs (63 to 223 atoms): 31 to 477 s each on 16 vCPUs (AMD EPYC, Intel Xeon).", "r²SCAN+rVV10 single point of a slab in our DFT code (223 atoms): 323 s on 60 vCPUs (Intel Xeon).", "r²SCAN+rVV10 single point of a slab in our DFT code, 2 runs (63 to 160 atoms): 97 to 236 s each on 16 vCPUs (Intel Xeon)."]}